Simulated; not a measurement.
{"material": "Fm-3m NaF(100) on Pm-3m SrZrO₃(100)", "family": "junctions of semiconductors and insulators", "design": {"substrate": "SrZrO3 Pm-3m", "film": "NaF", "fit": 1}, "method": "One abrupt interface between two stoichiometric slabs in vacuum, at 0 K, with the film strained to the substrate. Indices are on the axes of each space group's standard setting. Each crystal was relaxed beforehand in r²SCAN+rVV10 in VASP. The learned potential PET-MAD ranked its faces and endings, and with D3 chose the arrangement, and but for magnetic metals and some other magnets set the film's thinning and inner displacements and each slab's far face, which DFT holds as they are. r²SCAN+rVV10 in our DFT code (PAW, 480 eV, dipole correction) relaxed up to 6 Å on each side of the interface, and the same atoms of each slab alone, for up to three pairs of endings. The values are those of the pair with the highest work of separation less the cost of its two cuts, which is the potential's less what the bare slabs gain in DFT. Band edges are those of the unstrained bulk crystals in HSE06, plus any spin–orbit shift from r²SCAN in VASP, lined up by the atoms' potentials in each slab's middle, and followed to the interface along any field there.", "check_against_measurements": {"summary": "The valence offsets were compared with published measurements on 103 pairs, whatever face was measured, and the conduction offsets on 40, many of them derived from measured gaps. They were 0.91 and 0.93 eV off (root mean square). Half of the valence offsets were within 0.38 eV, but 19 missed by over 1 eV, and the worst by 3.9 eV. Sorted afterwards, those with a face that is said to be made neutral by a partly filled plane, or with a warning of a field, did no better than predicting no change, and those with a gap of over 6 eV were about 1.2 eV off. The work and the dipole are unchecked. About a fifth of the library was added after this comparison: most of its magnets, ordered alloys and semimetals, every crystal of over 24 atoms, and those with Pr, Nd or a noble gas.", "properties": {"valence offset": {"bar": "missed, with a mean error in a change of 0.92 eV, against a bar of 0.35 and 1.76 for predicting no change", "least_change_taken_as_resolved": "0.95 eV"}, "conduction offset": {"bar": "missed, with a mean error in a change of 0.70 eV, against a bar of 0.35 and 1.42 for predicting no change", "least_change_taken_as_resolved": "0.95 eV"}}}, "known_limit": "Our DFT code often warns that a k-mesh, which is shifted off Γ, lacks the crystal's symmetry. For 107 bulk crystals with that warning, the HSE06 gaps were within 0.1 eV of VASP's. Its effect on the slabs is untested.", "warnings": ["Nothing tests how far the two crystals would react in time, or whether this interface could be grown. Other faces, endings or oxygen contents can give very different values."], "substrate": {"formula": "SrZrO3", "space_group": "Pm-3m", "lattice_lengths_A": [4.14, 4.14, 4.14], "face": "(100)", "cells_in_the_ending": 1, "outer_planes_before_relaxing": "ZrO₂, SrO at 2.1 Å", "on_the_relaxed_bare_face": "each element's outermost atom lies at a depth of 0.0 Å for O, 0.4 Å for Zr and 2.3 Å for Sr", "hse06_gap_eV": 4.85, "r2scan_rvv10_gap_without_spin_orbit_coupling_eV": 3.9, "spin_orbit_coupling_included": true, "bare_ionisation_energy_eV": 6.14, "bare_electron_affinity_eV": 1.3}, "film": {"formula": "NaF", "space_group": "Fm-3m", "lattice_lengths_A": [4.546, 4.546, 4.546], "face": "(100)", "cells_in_the_ending": 1, "outer_planes_before_relaxing": "NaF, NaF at 2.3 Å", "on_the_relaxed_bare_face": "each element's outermost atom lies at a depth of 0.0 Å for F and 0.0 Å for Na", "note": "The lattice lengths are the unstrained crystal's, and the bare levels the strained film's.", "hse06_gap_eV": 8.84, "r2scan_rvv10_gap_without_spin_orbit_coupling_eV": 7.39, "spin_orbit_coupling_included": false, "bare_ionisation_energy_eV": 8.51, "bare_electron_affinity_eV": -0.32}, "fit": "8 cells of NaF(100) on 5 of SrZrO₃(100), with [010] along [012], in 85.7 Å² and 253 atoms; the film is strained by +1.8% and +1.8% in the plane and −0.4% along its normal", "values": {"valence_offset_eV": -3.12, "conduction_offset_eV": 0.87, "work_of_separation_J_per_m2": 0.75, "shortest_distance_across_A": 2.25, "interface_dipole_eV": -0.75, "alignment": "straddling (type I), with the lower conduction edge in SrZrO₃ and the higher valence edge in SrZrO₃"}, "standard_errors": {}, "definitions": {"valence_offset_eV": "The film's valence edge less the substrate's.", "conduction_offset_eV": "The film's conduction edge less the substrate's.", "work_of_separation_J_per_m2": "The energy to part the interface into two relaxed slabs, with the film still strained.", "shortest_distance_across_A": "The shortest distance between an atom of the substrate and one of the film.", "interface_dipole_eV": "How far joining raises the film's levels against the substrate's, from where a common vacuum level puts them."}, "search": ["the learned potential PET-MAD, with D3's dispersion, relaxed 32 placings of 2 pairs of endings, and has a work of separation of 0.98 J/m² for this one", "SrZrO₃ ends, before relaxing and in one cell of its face, in ZrO₂, SrO at 2.1 Å", "NaF ends, before relaxing and in one cell of its face, in NaF, NaF at 2.3 Å"], "other_endings": ["in the same DFT with SrZrO₃ ending in SrO, ZrO₂ at 2.1 Å, which ranks 0.07 J/m² behind: valence offset −3.52 eV, conduction offset +0.47 eV, dipole −0.25 eV and work of separation 0.64 J/m², with a bare ionisation energy of 5.25 eV for SrZrO₃ and Na–O nearest across (its joined cell's furthest atom, of O, moved 0.85 Å)"], "bonding": "shortest distance across 2.25 Å (F–Zr, the film's atom first); contacts within 1.17 times their covalent radii and 0.7 Å of both atoms' shortest: F–Zr 7.0 per nm² at 2.25–2.68 Å, Na–O 8.2 per nm² at 2.31–2.66 Å, Na–Zr 2.3 per nm² at 2.97 Å", "structure": {"cell_A": [[4.14, 8.28, 0.0], [-8.28, 4.14, 0.0], [0.0, 0.0, 50.4]], "symbols": "Sr O Zr O O Sr O Zr O O Sr O Zr O O Sr O Zr O O Sr O Zr O O Sr O Zr O O Sr O Zr O O Sr O Zr O O Sr O Zr O O Sr O Zr O O Sr O Zr O O Sr O Zr O O Sr O Zr O O Sr O Zr O O Sr O Zr O O Sr O Zr O O Sr O Zr O O Sr O Zr O O Sr O Zr O O Sr O Zr O O Sr O Zr O O Sr O Zr O O Sr O Zr O O Sr O Zr O O Sr O Zr O O Na F Na F Na F Na F Na F Na F Na F Na F Na F Na F Na F Na F Na F Na F Na F Na F Na F Na F Na F Na F Na F Na F Na F Na F Na F Na F Na F Na F Na F Na F Na F Na F Na F Na F Na F Na F Na F Na F Na F Na F Na F Na F Na F Na F Na F Na F Na F Na F Na F Na F Na F Na F Na F Na F Na F Na F Na F Na F Na F Na F Na F Na F Na F Na F", "substrate_atoms": 125, "positions_from_the_learned_potential_A": [[-4.13, 4.15, 7.06], [-2.09, 6.19, 6.75], [-2.07, 6.21, 8.77], [-4.14, 6.2, 8.83], [-2.07, 4.14, 8.83], [-4.14, 4.14, 10.96], [-2.07, 6.21, 10.9], [-2.07, 6.21, 12.96], [-4.14, 6.21, 12.96], [-2.07, 4.14, 12.96], [-4.14, 4.14, 15.03], [-2.07, 6.21, 15.03], [-2.07, 6.21, 17.1], [-4.14, 6.21, 17.1], [-2.07, 4.14, 17.1], [-4.14, 4.14, 19.17], [-2.07, 6.21, 19.17], [-2.06, 6.22, 21.23], [-4.13, 6.25, 21.33], [-2.24, 4.14, 21.41], [-4.24, 4.08, 23.27], [-1.84, 6.68, 23.25], [-2.06, 6.22, 25.18], [-4.13, 6.23, 25.05], [-2.15, 4.18, 24.73], [-4.13, 8.29, 7.06], [-2.09, 10.33, 6.75], [-2.07, 10.35, 8.77], [-4.14, 10.34, 8.83], [-2.07, 8.28, 8.83], [-4.14, 8.28, 10.96], [-2.07, 10.35, 10.9], [-2.07, 10.35, 12.96], [-4.14, 10.35, 12.96], [-2.07, 8.28, 12.96], [-4.14, 8.28, 15.03], [-2.07, 10.35, 15.03], [-2.07, 10.35, 17.1], [-4.14, 10.35, 17.1], [-2.07, 8.28, 17.1], [-4.14, 8.28, 19.17], [-2.07, 10.35, 19.17], [-2.07, 10.36, 21.24], [-4.15, 10.47, 21.33], [-2.1, 8.3, 21.01], [-4.05, 8.34, 23.28], [-2.12, 10.33, 23.36], [-2.06, 10.34, 25.42], [-4.19, 10.28, 25.09], [-1.98, 8.3, 25.53], [-8.27, 4.15, 7.06], [-6.23, 6.19, 6.75], [-6.21, 6.21, 8.77], [-0.0, 2.06, 8.83], [-6.21, 4.14, 8.83], [-4.14, 12.42, 10.96], [-6.21, 6.21, 10.9], [-6.21, 6.21, 12.96], [0.0, 2.07, 12.96], [-6.21, 4.14, 12.96], [0.0, 0.0, 15.03], [-6.21, 6.21, 15.03], [-6.21, 6.21, 17.1], [0.0, 2.07, 17.1], [-6.21, 4.14, 17.1], [0.0, 0.0, 19.17], [-6.21, 6.21, 19.17], [-6.21, 6.2, 21.23], [0.01, 2.28, 21.05], [-6.09, 4.13, 21.0], [-4.16, 12.27, 23.51], [-6.41, 5.73, 23.24], [-6.21, 6.2, 25.18], [0.04, 2.28, 25.39], [-6.27, 4.11, 25.51], [0.01, 4.15, 7.06], [2.05, 6.19, 6.75], [2.07, 6.21, 8.77], [-0.0, 6.2, 8.83], [2.07, 4.14, 8.83], [-0.0, 4.14, 10.96], [2.07, 6.21, 10.9], [2.07, 6.21, 12.96], [0.0, 6.21, 12.96], [2.07, 4.14, 12.96], [0.0, 4.14, 15.03], [2.07, 6.21, 15.03], [2.07, 6.21, 17.1], [0.0, 6.21, 17.1], [2.07, 4.14, 17.1], [0.0, 4.14, 19.17], [2.07, 6.21, 19.17], [2.04, 6.23, 21.23], [-0.01, 5.94, 21.08], [-6.04, 8.28, 21.42], [-0.0, 4.13, 23.29], [1.82, 6.55, 23.28], [2.01, 6.15, 25.23], [-0.04, 5.96, 25.4], [-6.14, 8.23, 24.71], [0.01, 8.29, 7.06], [-2.09, 2.05, 6.75], [-2.07, 2.07, 8.77], [-0.0, 10.34, 8.83], [2.07, 8.28, 8.83], [-0.0, 8.28, 10.96], [-2.07, 2.07, 10.9], [-2.07, 2.07, 12.96], [0.0, 10.35, 12.96], [2.07, 8.28, 12.96], [0.0, 8.28, 15.03], [-2.07, 2.07, 15.03], [-2.07, 2.07, 17.1], [0.0, 10.35, 17.1], [2.07, 8.28, 17.1], [0.0, 8.28, 19.17], [-2.07, 2.07, 19.17], [-2.05, 2.06, 21.23], [0.01, 10.29, 21.41], [1.98, 8.28, 20.98], [0.03, 8.43, 23.4], [-1.76, 1.74, 23.26], [-2.02, 2.12, 25.21], [-4.09, 2.12, 24.98], [2.07, 8.29, 25.5], [1.61, 4.62, 43.62], [-0.46, 5.65, 43.65], [-4.59, 7.73, 41.36], [1.62, 4.62, 41.36], [1.61, 4.62, 39.08], [2.65, 6.69, 39.08], [-0.46, 5.65, 36.82], [1.61, 4.62, 36.82], [1.61, 4.62, 34.55], [0.58, 2.55, 34.55], [-0.47, 5.61, 32.29], [1.63, 4.62, 32.24], [1.72, 4.66, 29.99], [-0.47, 5.51, 29.91], [-0.21, 5.59, 27.68], [1.99, 5.14, 27.29], [-0.46, 0.48, 43.62], [-2.53, 1.51, 43.65], [-6.66, 3.59, 41.36], [-0.45, 0.48, 41.36], [-0.46, 0.48, 39.08], [0.58, 2.55, 39.08], [-2.53, 1.51, 36.82], [-0.46, 0.48, 36.82], [-0.46, 0.48, 34.55], [2.65, 6.69, 34.55], [-2.57, 1.51, 32.34], [-0.45, 0.51, 32.33], [-0.46, 0.56, 30.18], [-2.61, 1.5, 30.09], [1.44, 9.42, 27.94], [-0.48, 0.63, 28.05], [-5.63, 5.65, 43.62], [0.58, 2.55, 43.65], [-3.56, 4.62, 41.36], [-5.63, 5.66, 41.36], [-5.63, 5.65, 39.08], [-4.6, 7.72, 39.08], [0.58, 2.55, 36.82], [-5.63, 5.65, 36.82], [-5.63, 5.65, 34.55], [-6.67, 3.58, 34.55], [0.58, 2.59, 32.29], [-5.63, 5.7, 32.19], [-5.62, 5.78, 29.91], [0.55, 2.69, 29.91], [0.25, 2.59, 27.68], [-5.86, 6.15, 27.4], [-2.53, 6.69, 43.62], [-4.6, 7.72, 43.65], [-0.45, 5.66, 41.36], [-2.52, 6.69, 41.36], [-2.53, 6.69, 39.08], [-1.49, 8.76, 39.08], [-4.6, 7.72, 36.82], [-2.53, 6.69, 36.82], [-2.53, 6.69, 34.55], [-3.56, 4.62, 34.55], [-4.57, 7.74, 32.26], [-2.54, 6.64, 32.19], [-2.55, 6.58, 29.91], [-4.52, 7.77, 29.75], [-4.36, 8.01, 27.16], [-2.37, 6.24, 27.41], [-3.56, 9.79, 43.62], [2.65, 6.69, 43.65], [-1.49, 8.76, 41.36], [-3.56, 9.8, 41.36], [-3.56, 9.79, 39.08], [-6.67, 3.58, 39.08], [2.65, 6.69, 36.82], [-3.56, 9.79, 36.82], [-3.56, 9.79, 34.55], [-4.6, 7.72, 34.55], [2.68, 6.69, 32.34], [-3.54, 9.79, 32.24], [-3.47, 9.81, 29.98], [2.73, 6.69, 30.1], [2.93, 6.96, 27.95], [-3.26, 9.98, 27.62], [-4.6, 2.55, 43.62], [-6.67, 3.58, 43.65], [-2.52, 1.52, 41.36], [-4.59, 2.55, 41.36], [-4.6, 2.55, 39.08], [-3.56, 4.62, 39.08], [-6.67, 3.58, 36.82], [-4.6, 2.55, 36.82], [-4.6, 2.55, 34.55], [-1.49, 8.76, 34.55], [-6.66, 3.61, 32.3], [-4.62, 2.55, 32.23], [-4.68, 2.53, 29.96], [-6.66, 3.69, 30.0], [-6.75, 3.91, 27.79], [-0.78, 10.68, 27.57], [-1.49, 3.58, 43.62], [-3.56, 4.62, 43.65], [0.58, 2.55, 41.36], [-1.49, 3.59, 41.36], [-1.49, 3.58, 39.08], [-0.46, 5.65, 39.08], [-3.56, 4.62, 36.82], [-1.49, 3.58, 36.82], [-1.49, 3.58, 34.55], [-2.53, 1.51, 34.55], [-3.6, 4.61, 32.26], [-1.53, 3.58, 32.24], [-1.63, 3.54, 30.0], [-3.66, 4.58, 29.72], [-3.81, 4.37, 27.24], [-1.94, 3.05, 27.3], [0.58, 7.72, 43.62], [-1.49, 8.76, 43.65], [2.65, 6.69, 41.36], [0.58, 7.73, 41.36], [0.58, 7.72, 39.08], [-2.53, 1.51, 39.08], [-1.49, 8.76, 36.82], [0.58, 7.72, 36.82], [0.58, 7.72, 34.55], [-0.46, 5.65, 34.55], [-1.5, 8.73, 32.29], [0.57, 7.69, 32.32], [0.57, 7.63, 30.17], [-1.5, 8.66, 29.99], [-1.38, 8.47, 27.77], [0.61, 7.52, 28.04]], "relaxed_positions_A": [[-4.13, 4.15, 7.06], [-2.09, 6.19, 6.75], [-2.07, 6.21, 8.77], [-4.14, 6.2, 8.83], [-2.07, 4.14, 8.83], [-4.14, 4.14, 10.96], [-2.07, 6.21, 10.9], [-2.07, 6.21, 12.96], [-4.14, 6.21, 12.96], [-2.07, 4.14, 12.96], [-4.14, 4.14, 15.03], [-2.07, 6.21, 15.03], [-2.07, 6.21, 17.1], [-4.14, 6.21, 17.1], [-2.07, 4.14, 17.1], [-4.14, 4.14, 19.17], [-2.07, 6.21, 19.17], [-2.06, 6.22, 21.23], [-4.14, 6.23, 21.37], [-2.23, 4.14, 21.43], [-4.22, 4.09, 23.25], [-1.86, 6.68, 23.26], [-2.06, 6.23, 25.19], [-4.14, 6.21, 25.09], [-2.18, 4.17, 24.78], [-4.13, 8.29, 7.06], [-2.09, 10.33, 6.75], [-2.07, 10.35, 8.77], [-4.14, 10.34, 8.83], [-2.07, 8.28, 8.83], [-4.14, 8.28, 10.96], [-2.07, 10.35, 10.9], [-2.07, 10.35, 12.96], [-4.14, 10.35, 12.96], [-2.07, 8.28, 12.96], [-4.14, 8.28, 15.03], [-2.07, 10.35, 15.03], [-2.07, 10.35, 17.1], [-4.14, 10.35, 17.1], [-2.07, 8.28, 17.1], [-4.14, 8.28, 19.17], [-2.07, 10.35, 19.17], [-2.07, 10.36, 21.23], [-4.15, 10.45, 21.36], [-2.09, 8.3, 21.03], [-4.07, 8.33, 23.26], [-2.11, 10.33, 23.35], [-2.05, 10.33, 25.38], [-4.19, 10.29, 25.11], [-2.07, 8.29, 25.6], [-8.27, 4.15, 7.06], [-6.23, 6.19, 6.75], [-6.21, 6.21, 8.77], [-0.0, 2.06, 8.83], [-6.21, 4.14, 8.83], [-4.14, 12.42, 10.96], [-6.21, 6.21, 10.9], [-6.21, 6.21, 12.96], [0.0, 2.07, 12.96], [-6.21, 4.14, 12.96], [0.0, 0.0, 15.03], [-6.21, 6.21, 15.03], [-6.21, 6.21, 17.1], [0.0, 2.07, 17.1], [-6.21, 4.14, 17.1], [0.0, 0.0, 19.17], [-6.21, 6.21, 19.17], [-6.21, 6.2, 21.23], [0.01, 2.28, 21.08], [-6.12, 4.13, 21.02], [-4.17, 12.26, 23.47], [-6.42, 5.73, 23.26], [-6.22, 6.18, 25.19], [0.04, 2.27, 25.41], [-6.22, 4.1, 25.56], [0.01, 4.15, 7.06], [2.05, 6.19, 6.75], [2.07, 6.21, 8.77], [-0.0, 6.2, 8.83], [2.07, 4.14, 8.83], [0.0, 4.14, 10.96], [2.07, 6.21, 10.9], [2.07, 6.21, 12.96], [0.0, 6.21, 12.96], [2.07, 4.14, 12.96], [0.0, 4.14, 15.03], [2.07, 6.21, 15.03], [2.07, 6.21, 17.1], [0.0, 6.21, 17.1], [2.07, 4.14, 17.1], [0.0, 4.14, 19.17], [2.07, 6.21, 19.17], [2.04, 6.22, 21.23], [-0.01, 5.95, 21.11], [-6.05, 8.28, 21.44], [0.0, 4.13, 23.3], [1.83, 6.53, 23.29], [2.01, 6.16, 25.24], [-0.04, 5.97, 25.41], [-6.11, 8.23, 24.77], [0.01, 8.29, 7.06], [-2.09, 2.05, 6.75], [-2.07, 2.07, 8.77], [-0.0, 10.34, 8.83], [2.07, 8.28, 8.83], [0.0, 8.28, 10.96], [-2.07, 2.07, 10.9], [-2.07, 2.07, 12.96], [0.0, 10.35, 12.96], [2.07, 8.28, 12.96], [0.0, 8.28, 15.03], [-2.07, 2.07, 15.03], [-2.07, 2.07, 17.1], [0.0, 10.35, 17.1], [2.07, 8.28, 17.1], [0.0, 8.28, 19.17], [-2.07, 2.07, 19.17], [-2.05, 2.06, 21.23], [0.0, 10.32, 21.42], [1.98, 8.28, 21.03], [0.05, 8.42, 23.35], [-1.77, 1.74, 23.28], [-2.02, 2.1, 25.22], [-4.1, 2.09, 25.01], [2.07, 8.28, 25.54], [1.59, 4.62, 43.65], [-0.48, 5.65, 43.68], [-4.62, 7.73, 41.39], [1.59, 4.62, 41.39], [1.59, 4.62, 39.11], [2.62, 6.69, 39.11], [-0.48, 5.65, 36.85], [1.59, 4.62, 36.85], [1.59, 4.62, 34.58], [0.55, 2.55, 34.58], [-0.5, 5.61, 32.28], [1.61, 4.63, 32.27], [1.71, 4.66, 29.95], [-0.49, 5.51, 29.95], [-0.22, 5.59, 27.68], [1.97, 5.15, 27.33], [-0.48, 0.48, 43.65], [-2.55, 1.51, 43.68], [-6.69, 3.59, 41.39], [-0.48, 0.48, 41.39], [-0.48, 0.48, 39.11], [0.55, 2.55, 39.11], [-2.55, 1.51, 36.85], [-0.48, 0.48, 36.85], [-0.48, 0.48, 34.58], [2.62, 6.69, 34.58], [-2.59, 1.52, 32.35], [-0.48, 0.51, 32.37], [-0.48, 0.56, 30.21], [-2.63, 1.49, 30.12], [1.39, 9.44, 27.93], [-0.49, 0.64, 28.1], [-5.66, 5.65, 43.65], [0.55, 2.55, 43.68], [-3.58, 4.62, 41.39], [-5.65, 5.66, 41.39], [-5.66, 5.65, 39.11], [-4.62, 7.72, 39.11], [0.55, 2.55, 36.85], [-5.66, 5.65, 36.85], [-5.66, 5.65, 34.58], [-6.69, 3.58, 34.58], [0.56, 2.6, 32.28], [-5.67, 5.69, 32.26], [-5.64, 5.78, 29.89], [0.53, 2.68, 29.95], [0.23, 2.6, 27.69], [-5.88, 6.17, 27.43], [-2.55, 6.69, 43.65], [-4.62, 7.72, 43.68], [-0.48, 5.66, 41.39], [-2.55, 6.69, 41.39], [-2.55, 6.69, 39.11], [-1.52, 8.76, 39.11], [-4.62, 7.72, 36.85], [-2.55, 6.69, 36.85], [-2.55, 6.69, 34.58], [-3.59, 4.62, 34.58], [-4.59, 7.73, 32.26], [-2.55, 6.65, 32.25], [-2.59, 6.58, 29.88], [-4.56, 7.76, 29.98], [-4.33, 8.12, 26.87], [-2.37, 6.19, 27.43], [-3.59, 9.79, 43.65], [2.62, 6.69, 43.68], [-1.51, 8.76, 41.39], [-3.58, 9.8, 41.39], [-3.59, 9.79, 39.11], [-6.69, 3.58, 39.11], [2.62, 6.69, 36.85], [-3.59, 9.79, 36.85], [-3.59, 9.79, 34.58], [-4.62, 7.72, 34.58], [2.65, 6.68, 32.35], [-3.56, 9.8, 32.3], [-3.51, 9.79, 30.0], [2.7, 6.7, 30.13], [2.9, 6.97, 27.95], [-3.31, 9.98, 27.73], [-4.62, 2.55, 43.65], [-6.69, 3.58, 43.68], [-2.55, 1.52, 41.39], [-4.62, 2.55, 41.39], [-4.62, 2.55, 39.11], [-3.59, 4.62, 39.11], [-6.69, 3.58, 36.85], [-4.62, 2.55, 36.85], [-4.62, 2.55, 34.58], [-1.52, 8.76, 34.58], [-6.68, 3.61, 32.31], [-4.65, 2.54, 32.29], [-4.7, 2.54, 29.96], [-6.68, 3.69, 30.05], [-6.78, 3.88, 27.81], [-0.77, 10.67, 27.66], [-1.52, 3.58, 43.65], [-3.59, 4.62, 43.68], [0.56, 2.55, 41.39], [-1.51, 3.59, 41.39], [-1.52, 3.58, 39.11], [-0.48, 5.65, 39.11], [-3.59, 4.62, 36.85], [-1.52, 3.58, 36.85], [-1.52, 3.58, 34.58], [-2.55, 1.51, 34.58], [-3.62, 4.62, 32.26], [-1.55, 3.57, 32.27], [-1.65, 3.54, 29.96], [-3.67, 4.59, 29.94], [-3.88, 4.31, 26.94], [-1.95, 3.05, 27.33], [0.55, 7.72, 43.65], [-1.52, 8.76, 43.68], [2.63, 6.69, 41.39], [0.56, 7.73, 41.39], [0.55, 7.72, 39.11], [-2.55, 1.51, 39.11], [-1.52, 8.76, 36.85], [0.55, 7.72, 36.85], [0.55, 7.72, 34.58], [-0.48, 5.65, 34.58], [-1.53, 8.73, 32.3], [0.55, 7.69, 32.37], [0.54, 7.63, 30.2], [-1.52, 8.66, 30.04], [-1.42, 8.49, 27.81], [0.56, 7.53, 28.09]], "largest_force_eV_per_A": 0.077}, "run_times": ["structure search with the learned potential PET-MAD and D3 (253 atoms): 749 s on 16 vCPUs (Intel Xeon).", "r²SCAN+rVV10 potentials and edges of a bulk crystal in our DFT code, 2 runs (2 to 5 atoms): 4 s each on 16 vCPUs (AMD EPYC).", "HSE06 band edges of a bulk crystal in our DFT code, 2 runs (2 to 5 atoms): 6 to 7 s each on 16 vCPUs (AMD EPYC).", "r²SCAN+rVV10 relaxation of a slab in our DFT code, 5 runs (125 to 253 atoms): 44 to 708 s each on 16 vCPUs (AMD EPYC).", "r²SCAN+rVV10 single point of a slab in our DFT code, 5 runs (125 to 253 atoms): 37 to 180 s each on 16 vCPUs (AMD EPYC)."]}